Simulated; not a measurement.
{"formula": "Ag2ZnSnTe4", "space_group": "I-42m", "property": "Bader charges", "method": {"name": "r²SCAN+rVV10, with Bader's analysis of the density", "program": "our DFT code", "known_error": "In our tests on over 100 crystals, our DFT code's and VASP's mean charges of an element differed by 0.01 e in the median, and by about 0.3 e at most, in perchlorates, where our DFT code's match a calculation with all the electrons."}, "notes": ["A Bader charge is not an oxidation state: in a salt it's usually smaller, and in an alloy it also counts how the atoms share the space.", "Our own script averages the atoms' charges, and gives any maximum of the density on a bond between two like atoms of a non-metal or metalloid to those atoms.", "Electrons between the atoms, as in an electride, count as an atom's unless the density has a maximum there.", "The values leave out spin–orbit coupling.", "The remaining notes are on the crystal's structure and ground state.", "r²SCAN+rVV10 puts Cu's and Ag's filled d levels too high, so such a compound's gap is typically 0.6 to 1.1 eV too narrow, and can close."], "structure": {"cell": {"a": 6.231, "c": 13.017}, "sites": [["Ag", "4d", 0, 0.5, 0.25], ["Zn", "2a", 0, 0, 0], ["Sn", "2b", 0, 0, 0.5], ["Te", "8i", 0.2593, 0.2593, 0.3765]], "relaxed_in": "r²SCAN+rVV10", "starting_structure": "a guess, made by putting other elements into a structure that a learned potential had relaxed, and scaling its cell"}, "values": {"mean_charges_e": {"Ag": 0.12, "Zn": 0.59, "Sn": 0.82, "Te": -0.42}, "mean_basin_volumes_Å3": {"Ag": 25.0, "Zn": 17.5, "Sn": 26.5, "Te": 39.7}}, "ground_state": {"method": "r²SCAN+rVV10", "program": "our DFT code", "energy_above_hull_meV_per_atom": 37, "magnetic_order": "none"}, "run_times": {"this_property": ["Our DFT code, r²SCAN+rVV10 single point with Bader charges (8 atoms, 392 k-points): 41 s on 4 vCPUs (AMD EPYC)."]}}